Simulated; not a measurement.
{"formula": "Y5O4(TeO3)2Br3", "space_group": "C2/m", "property": "band gap", "method": {"name": "HSE06, without phonons or spin–orbit coupling, but for the values that name the coupling", "program": "dft", "known_error": "In our tests on crystals other than halides to which it gave 4 to 6 eV, HSE06 missed 14 measured band gaps by 0.4 eV on average, nearly always too narrow, and 28 edges of absorption by as much, either way."}, "notes": ["HSE06's band edges were sought on its k-mesh, at points where the ground state's bands lie at or near their edges, and where its own levels pointed to a narrower gap. So a place that symmetry doesn't fix is usually taken from those bands, and is only rough.", "The change that spin–orbit coupling makes to the gap is from HSE06 made self-consistent with it.", "Coordinates of k are in the reciprocal axes of the conventional cell."], "structure": {"cell": {"a": 12.251, "b": 5.538, "c": 10.281, "beta": 91.7}, "sites": [["Y", "2a", 0, 0, 0], ["Y", "4i", 0.2917, 0, 0.0964], ["Y", "4i", 0.3972, 0, 0.7844], ["Te", "4i", 0.0819, 0, 0.6818], ["Br", "2d", 0, 0.5, 0.5], ["Br", "4i", 0.1781, 0, 0.3549], ["O", "4i", 0.226, 0, 0.7345], ["O", "8j", 0.0487, 0.2451, 0.8051], ["O", "8j", 0.1458, 0.2515, 0.0548]], "relaxed_in": "r²SCAN", "starting_structure": "a guess, made by putting other elements into another crystal's structure, and relaxing or resizing it with learned potentials"}, "values": {"band_gap_eV": 4.56, "gap_type": "indirect, but nearly direct", "valence_top_at": "near k = (0, 0.6, 0)", "conduction_bottom_at": "near k = (0, 0.5, 0.5)", "least_direct_gap_eV": 4.59, "least_direct_gap_at": "near k = (0.07, 0.51, 0.49)", "band_gap_with_spin_orbit_eV": 4.46, "gap_type_with_spin_orbit": "indirect", "least_direct_gap_with_spin_orbit_eV": 4.52}, "ground_state": {"method": "r²SCAN", "program": "dft", "energy_above_hull_meV_per_atom": 0, "band_gap_eV": 3.83, "band_gap_with_spin_orbit_eV": 3.72, "magnetic_order": "none"}, "run_times": {"this_property": ["HSE06 single point with band energies, 2 runs (20 atoms): 18 s (15 k-points, bands at 3 k-points) and 50 s (24 k-points, bands at 9 k-points) on 16 vCPUs (Intel Xeon).", "HSE06+SOC single point with band energies (20 atoms, 15 k-points, bands at 3 k-points): 2.2 min on 32 vCPUs (Intel Xeon).", "Together these used 87 vCPU-minutes."]}}